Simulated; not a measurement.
{"formula": "Ba3Sc2Ge4O14", "space_group": "C2", "property": "orbital make-up of the electronic states", "method": {"name": "r²SCAN, with Löwdin's projections of the states", "program": "our DFT code", "known_error": "In our tests on 61 crystals, our DFT code and VASP agreed within 0.05 eV on a centre and 1 point on a share nine times in ten, but another choice of orbitals often changes a share by 10 to 60% of itself, and typically moves a centre by 0.1 eV, or by 0.3 for an early metal's d and 0.7 for a metal's p."}, "notes": ["Our DFT code projects the states on free atoms' orbitals, made orthogonal by Löwdin's method, and our own script averages over energy, so counts and shares are approximate.", "A shell's centre is the mean energy of the middle 80% of its filled states, over all its element's atoms, and its marks are the means around their 10% and 90% points. Its count includes its share of the bonds, so a formally empty shell has one too.", "What a shell has below the lowest energy that is counted, as in the 2s bands of N, O and F, is left out, so its count can be short.", "Energies are from the valence-band top, and states are counted down to −12 eV, or −17 for Ba 5p and Ge 4s. A shell may have gaps between its marks, so its centre is a mean and needn't be a level. Weight in a distant band can pull a mark far out, and the centre too.", "The shares of the highest filled and the lowest empty state are means over any states that are degenerate with them. Those within 0.3 eV can differ, since a flatter band nearby can outweigh that state.", "The empty d shell of Ba is projected on for the shares, and not for the counts.", "The d shells of Ba and Sc are wide enough to take in part of the neighbours' states, so their weight in the filled states can be too high.", "These states are calculated without spin–orbit coupling, which would split Ba 5p.", "The remaining notes are on the crystal's structure and ground state.", "The gap in r²SCAN is typically 20 to 30% too narrow, by our tests."], "caution": "Some of these results are doubtful; see the notes after them.", "values": {"filled_shells": {"Ba 5p": {"electrons_per_atom": 5.9, "centre_eV": -10.44, "lower_mark_eV": -10.7, "upper_mark_eV": -9.1}, "Sc 3d": {"electrons_per_atom": 1.2, "centre_eV": -2.11, "lower_mark_eV": -4.5, "upper_mark_eV": -0.7}, "Ge 4s": {"electrons_per_atom": 0.5, "centre_eV": -7.45, "lower_mark_eV": -8.8, "upper_mark_eV": -5.3}, "Ge 4p": {"electrons_per_atom": 1.0, "centre_eV": -4.37, "lower_mark_eV": -6.6, "upper_mark_eV": -2.6}, "O 2p": {"electrons_per_atom": 5.1, "centre_eV": -2.43, "lower_mark_eV": -5.6, "upper_mark_eV": -0.7}}, "shares_within_0.3_eV_of_the_valence_band_top_percent": {"O 2p": 93, "Ba 5d": 2, "Sc 3d": 2, "the rest": 2}, "shares_within_0.3_eV_of_the_conduction_band_bottom_percent": {"Ge 4s": 21, "O 2p": 15, "Sc 3d": 3, "Ba 5d": 1, "Ge 4p": 1, "the rest": 58}, "shares_of_the_highest_filled_state_percent": {"O 2p": 94, "Sc 3d": 2, "Ba 5d": 2, "the rest": 2}, "shares_of_the_lowest_empty_state_percent": {"Ge 4s": 20, "O 2p": 12, "Sc 3d": 2, "Ba 5d": 1, "Ge 4p": 1, "the rest": 63}}, "structure": {"cell": {"a": 15.1, "b": 8.331, "c": 5.438, "beta": 91.66}, "sites": [["Ba", "2a", 0, 0, 0], ["Ba", "4c", 0.209, 0.6665, 0.9862], ["Sc", "2a", 0, 0.4537, 0], ["Sc", "2b", 0, 0.6641, 0.5], ["Ge", "4c", 0.1258, 0.3338, 0.4705], ["Ge", "4c", 0.1683, 0.9588, 0.5112], ["O", "4c", 0.0612, 0.2683, 0.224], ["O", "4c", 0.0673, 0.6162, 0.199], ["O", "4c", 0.0881, 0.8417, 0.6478], ["O", "4c", 0.0917, 0.4733, 0.687], ["O", "4c", 0.1575, 0.156, 0.6421], ["O", "4c", 0.1746, 0.9543, 0.1981], ["O", "4c", 0.2288, 0.3985, 0.3406]], "relaxed_in": "r²SCAN", "starting_structure": "a guess, made by putting other elements into another crystal's structure, and relaxing or resizing it with learned potentials"}, "ground_state": {"method": "r²SCAN", "program": "our DFT code", "energy_above_hull_meV_per_atom": 1, "magnetic_order": "none"}, "notes_on_the_results": {"notes": ["The highest energy at which Ba 5p holds most of the states is −10.09 eV, and the next band begins 1.30 eV above that.", "The rest of the states lies in shells that aren't named, such as most elements' outer s, or in no orbital, as between the atoms. At the conduction-band bottom it is so large that the named shells are a poor description. Most metals' empty p shells aren't projected on, so their neighbours' counts and shares take in part of that weight."]}, "run_times": {"this_property": ["Our DFT code, r²SCAN single point with density of states, 2 runs (23 atoms, 80 k-points, 640-point k-mesh for the density of states): 91 s to 2.3 min each on 16 vCPUs (AMD EPYC).", "Of these, the runs added for the analysis of the shells (methods run: r²SCAN) used 24 vCPU-minutes.", "Of these, the runs added for the analysis of the band edges (methods run: r²SCAN) used 37 vCPU-minutes.", "A calculation may also rest on runs that weren't added for it."]}}